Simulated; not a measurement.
{"material": "P6₃/mmc RhTe(10-10) on Fm-3m PbSe(100)", "family": "metals on semiconductors and insulators", "design": {"substrate": "PbSe", "film": "RhTe", "fit": 1}, "method": "One abrupt interface between two stoichiometric slabs in vacuum, at 0 K, with the film strained to the substrate. Indices are on the axes of each space group's standard setting. Each crystal was relaxed beforehand in r²SCAN+rVV10 in VASP. The learned potential PET-MAD ranked its faces and endings, and with D3 chose the arrangement, and but for magnetic metals and some other magnets set the film's thinning and inner displacements and each slab's far face, which DFT holds as they are. r²SCAN+rVV10 in our DFT code (PAW, 480 eV, dipole correction) relaxed up to 6 Å on each side of the interface, and the same atoms of each slab alone, for up to three pairs of endings. The values are those of the pair with the highest work of separation less the cost of its two cuts, which is the potential's less what the bare slabs gain in DFT. Band edges are those of the unstrained bulk crystals in HSE06, plus any spin–orbit shift, lined up by the atoms' potentials in each slab's middle, and followed to the interface along any field there. The spin–orbit shifts of PbSe are HSE06's own, on that build. They're how far the whole zone's edges move, against the mean potential, when the coupling is turned on.", "check_against_measurements": {"summary": "The barriers were compared with published measurements on 249 pairs, whatever face was measured and with a pair's two barriers related by its measured gap, and were 0.45 eV off for electrons and 0.53 for holes (root mean square), with the largest misses on wide gaps. Their differences between two substrates under one metal beat predicting none, though for electrons only narrowly without the gaps of over 5 eV, but those between two metals on one substrate didn't: they were 0.44 eV off against 0.38, though 70% of those measured at 0.2 eV or more had the right sign. The works were compared with those of 62 pairs, mostly from liquid drops on ceramics or glass and then raised by 28% (the median by which the solid metals' calculated surface energies exceed their liquids' measured surface tensions), and were 0.76 J/m² too high on average, most of all on nitrides, SiC and diamond, and their differences were worse than predicting none (1.04 against 0.54 J/m²). The dipole is unchecked. Where two metals' barriers were calculated to differ by 0.65 eV or more, the measured difference was typically a third of that, so a ranking of metals is the calculation's, and may not hold in real contacts. The 25 electron barriers that were calculated at 0.6 eV or less, with 1.5 eV or more for holes, were 0.5 eV too low on average. About a fifth of the library was added after this comparison: most of its magnets, ordered alloys and semimetals, every crystal of over 24 atoms, and those with Pr, Nd or a noble gas. Eleven electron barriers with those metals, seven of them Cr's, were then 0.77 eV off, or 0.43 without Cr on BN, which was 2.2 eV too low. Three more were stopped unfinished.", "properties": {"electron barrier": {"bar": "missed, with an error in a change of substrate of 0.63 eV, against a bar of 0.40 and 1.31 for predicting no change", "least_change_taken_as_resolved": "0.65 eV"}, "hole barrier": {"bar": "missed, with an error in a change of substrate of 0.80 eV, against a bar of 0.40 and 1.71 for predicting no change", "least_change_taken_as_resolved": "0.8 eV"}}, "failed": {"a barrier's change between two metals on one substrate": "an error of 0.44 eV, against a bar of 0.40 and 0.38 for predicting no change", "work of separation": "an error in a change of 1.04 J/m², against a bar of 0.45 and 0.54 for predicting no change"}}, "known_limit": "Against measurements of liquid metals on crystals with a gap, this method's works of separation did worse than predicting no change. They are those of ideal, clean faces, and can be many times the measured ones, above all on diamond, SiC and nitrides. Our DFT code often warns that a k-mesh, which is shifted off Γ, lacks the crystal's symmetry. For 107 bulk crystals with that warning, the HSE06 gaps were within 0.1 eV of VASP's. Its effect on the slabs is untested.", "warnings": ["Nothing tests how far the two crystals would react in time, or whether this interface could be grown. Other faces, endings or oxygen contents can give very different values."], "caution": "Some of these results are doubtful; see the notes after them.", "substrate": {"formula": "PbSe", "space_group": "Fm-3m", "lattice_lengths_A": [6.145, 6.145, 6.145], "face": "(100)", "cells_in_the_ending": 1, "outer_planes_before_relaxing": "PbSe, PbSe at 3.1 Å", "on_the_relaxed_bare_face": "each element's outermost atom lies at a depth of 0.0 Å for Se and 0.1 Å for Pb", "hse06_gap_eV": 0.15, "r2scan_rvv10_gap_without_spin_orbit_coupling_eV": 0.57, "spin_orbit_coupling_included": true, "bare_ionisation_energy_eV": 4.52, "bare_electron_affinity_eV": 4.36}, "film": {"formula": "RhTe", "space_group": "P6_3/mmc", "lattice_lengths_A": [4.006, 4.006, 5.693], "face": "(10-10)", "cells_in_the_ending": 1, "outer_planes_before_relaxing": "Te, Rh₂ at 1.2 Å, Te at 2.3 Å", "on_the_relaxed_bare_face": "each element's outermost atom lies at a depth of 0.0 Å for Te and 1.3 Å for Rh", "note": "The lattice lengths are the unstrained crystal's, and the bare levels the strained film's.", "bare_work_function_eV": 4.81}, "fit": "5 cells of RhTe(10-10) on 6 of PbSe(100), with [2-423] along [01-3], in 113.3 Å² and 176 atoms; the film is strained by +2.4% and −3.0% in the plane and +0.8% along its normal", "values": {"electron_barrier_eV": 0.24, "hole_barrier_eV": -0.09, "work_of_separation_J_per_m2": 0.38, "shortest_distance_across_A": 3.23, "interface_dipole_eV": 0.21}, "standard_errors": {"electron_barrier_eV": 0.2, "hole_barrier_eV": 0.2, "interface_dipole_eV": 0.2}, "definitions": {"electron_barrier_eV": "The substrate's conduction edge less the Fermi level.", "hole_barrier_eV": "The Fermi level less the substrate's valence edge.", "work_of_separation_J_per_m2": "The energy to part the interface into two relaxed slabs, with the film still strained.", "shortest_distance_across_A": "The shortest distance between an atom of the substrate and one of the film.", "interface_dipole_eV": "How far joining raises the film's levels against the substrate's, from where a common vacuum level puts them.", "standard_errors": "Rough allowances for tied endings, a field in a slab, charge in r²SCAN's bands or a semimetal's gap on the k-mesh. They aren't statistical, and leave out the method's own error."}, "search": ["the learned potential PET-MAD, with D3's dispersion, relaxed 32 placings, and has a work of separation of 0.41 J/m² for this one", "PbSe ends, before relaxing and in one cell of its face, in PbSe, PbSe at 3.1 Å", "RhTe ends, before relaxing and in one cell of its face, in Te, Rh₂ at 1.2 Å, Te at 2.3 Å"], "other_endings": [], "bonding": "shortest distance across 3.23 Å (Te–Se, the film's atom first); contacts within 1.17 times their covalent radii and 0.7 Å of both atoms' shortest: Te–Pb 1.8 per nm² at 3.29–3.31 Å", "structure": {"cell_A": [[4.345, 8.69, 0.0], [-8.69, 8.69, 0.0], [0.0, 0.0, 50.4]], "symbols": "Pb Se Pb Se Pb Se Pb Se Pb Se Pb Se Pb Se Pb Se Pb Se Pb Se Pb Se Pb Se Pb Se Pb Se Pb Se Pb Se Pb Se Pb Se Pb Se Pb Se Pb Se Pb Se Pb Se Pb Se Pb Se Pb Se Pb Se Pb Se Pb Se Pb Se Pb Se Pb Se Pb Se Pb Se Pb Se Pb Se Pb Se Pb Se Pb Se Pb Se Pb Se Pb Se Pb Se Pb Se Pb Se Pb Se Pb Se Pb Se Te Rh Rh Te Te Rh Rh Te Te Rh Rh Te Te Rh Rh Te Te Rh Rh Te Te Rh Rh Te Te Rh Rh Te Te Rh Rh Te Te Rh Rh Te Te Rh Rh Te Te Rh Rh Te Te Rh Rh Te Te Rh Rh Te Te Rh Rh Te Te Rh Rh Te Te Rh Rh Te Te Rh Rh Te Te Rh Rh Te Te Rh Rh Te Te Rh Rh Te", "substrate_atoms": 96, "positions_from_the_learned_potential_A": [[-2.18, 6.52, 6.63], [-0.0, 13.03, 6.61], [-0.0, 13.04, 9.5], [-2.18, 6.51, 9.51], [-2.17, 6.52, 12.71], [-4.35, 4.35, 12.71], [-4.35, 4.35, 15.79], [-2.17, 6.52, 15.79], [-2.17, 6.52, 18.86], [-4.35, 4.35, 18.86], [-4.35, 4.35, 21.93], [-2.17, 6.52, 21.93], [-2.11, 6.59, 25.18], [-4.3, 4.35, 24.98], [-4.31, 4.39, 27.97], [-2.14, 6.62, 28.1], [-2.18, 10.86, 6.63], [-4.35, 8.68, 6.61], [-4.35, 8.69, 9.5], [-2.18, 10.86, 9.51], [-2.17, 10.86, 12.71], [-4.35, 8.69, 12.71], [-4.35, 8.69, 15.79], [-2.17, 10.86, 15.79], [-2.17, 10.86, 18.86], [-4.35, 8.69, 18.86], [-4.35, 8.69, 21.93], [-2.17, 10.86, 21.93], [-2.11, 10.86, 25.1], [-4.34, 8.71, 25.12], [-4.25, 8.67, 28.07], [-2.08, 10.91, 27.94], [-2.18, 15.21, 6.63], [-4.35, 13.03, 6.61], [-4.35, 13.04, 9.5], [-2.18, 15.2, 9.51], [-6.52, 6.52, 12.71], [-4.35, 13.04, 12.71], [-4.35, 13.04, 15.79], [-6.52, 6.52, 15.79], [-6.52, 6.52, 18.86], [-4.35, 13.04, 18.86], [-4.35, 13.04, 21.93], [-6.52, 6.52, 21.93], [-6.5, 6.5, 25.15], [-4.35, 13.05, 25.16], [-4.26, 13.0, 28.08], [-6.45, 6.47, 28.05], [-6.52, 10.86, 6.63], [-4.35, 17.37, 6.61], [4.34, 8.69, 9.5], [-6.52, 10.86, 9.51], [-6.52, 10.86, 12.71], [0.0, 0.0, 12.71], [0.0, 0.0, 15.79], [-6.52, 10.86, 15.79], [-6.52, 10.86, 18.86], [0.0, 0.0, 18.86], [0.0, 0.0, 21.93], [-6.52, 10.86, 21.93], [-6.52, 10.88, 25.15], [-4.33, 17.36, 25.11], [-0.01, 0.02, 28.08], [-6.56, 10.91, 28.04], [2.17, 6.52, 6.63], [-0.0, 4.34, 6.61], [-0.0, 4.34, 9.5], [2.17, 6.51, 9.51], [2.17, 6.52, 12.71], [0.0, 4.35, 12.71], [0.0, 4.35, 15.79], [2.17, 6.52, 15.79], [2.17, 6.52, 18.86], [0.0, 4.35, 18.86], [0.0, 4.35, 21.93], [2.17, 6.52, 21.93], [2.09, 6.55, 25.12], [-0.03, 4.33, 24.98], [0.02, 4.3, 27.96], [2.03, 6.52, 27.98], [2.17, 10.86, 6.63], [-0.0, 8.68, 6.61], [-0.0, 8.69, 9.5], [2.17, 10.86, 9.51], [-2.17, 2.17, 12.71], [0.0, 8.69, 12.71], [0.0, 8.69, 15.79], [-2.17, 2.17, 15.79], [-2.17, 2.17, 18.86], [0.0, 8.69, 18.86], [0.0, 8.69, 21.93], [-2.17, 2.17, 21.93], [2.11, 10.77, 25.18], [-0.01, 8.7, 24.92], [0.14, 8.61, 29.22], [2.15, 10.71, 28.11], [0.17, 8.74, 43.79], [-0.95, 6.63, 42.52], [-2.19, 9.11, 42.52], [-4.61, 9.61, 41.54], [-1.57, 7.87, 40.31], [-2.65, 5.7, 39.19], [-3.96, 8.31, 39.19], [-2.87, 10.48, 37.99], [0.17, 8.74, 36.87], [-0.92, 6.58, 35.67], [-2.21, 9.17, 35.67], [-4.61, 9.61, 34.58], [-1.56, 7.87, 33.31], [0.84, 7.46, 32.16], [-0.51, 10.05, 32.21], [-2.94, 10.48, 31.11], [-2.44, 13.95, 43.79], [-3.56, 11.84, 42.52], [-4.8, 14.33, 42.52], [1.47, 6.13, 41.54], [-4.18, 13.09, 40.31], [-5.26, 10.91, 39.19], [2.12, 4.83, 39.19], [3.21, 7.0, 37.99], [-2.44, 13.96, 36.87], [-3.52, 11.78, 35.68], [-4.84, 14.39, 35.67], [1.46, 6.17, 34.51], [-4.19, 13.09, 33.35], [-1.78, 12.59, 32.34], [-3.09, 15.32, 32.37], [3.27, 7.0, 31.08], [-0.7, 1.79, 43.79], [2.53, 8.36, 42.52], [1.28, 10.85, 42.52], [-1.14, 11.34, 41.54], [1.91, 9.61, 40.31], [0.82, 7.44, 39.19], [-0.48, 10.05, 39.19], [0.6, 12.22, 37.99], [-0.7, 1.79, 36.87], [2.55, 8.32, 35.67], [1.26, 10.91, 35.66], [-1.12, 11.32, 34.53], [1.91, 9.6, 33.31], [-0.01, 0.44, 32.35], [-1.4, 3.13, 32.33], [0.57, 12.25, 31.1], [-3.31, 7.0, 43.79], [-4.43, 4.89, 42.52], [-5.67, 7.37, 42.52], [-3.74, 16.56, 41.54], [-5.04, 6.13, 40.31], [-1.78, 12.65, 39.19], [-3.09, 15.26, 39.19], [-6.35, 8.74, 37.99], [-3.31, 7.0, 36.87], [-4.4, 4.82, 35.68], [-5.69, 7.43, 35.68], [-3.74, 16.57, 34.57], [-5.02, 6.09, 33.35], [-2.61, 5.66, 32.33], [-3.99, 8.35, 32.36], [-6.34, 8.73, 31.11], [-5.92, 12.21, 43.79], [-7.03, 10.1, 42.52], [0.42, 3.9, 42.52], [-2.01, 4.39, 41.54], [1.04, 2.66, 40.31], [-0.05, 0.49, 39.19], [-1.35, 3.09, 39.19], [-0.26, 5.26, 37.99], [-5.91, 12.22, 36.87], [-7.01, 10.05, 35.68], [0.39, 3.98, 35.67], [-2.0, 4.4, 34.55], [1.0, 2.7, 33.34], [-5.27, 10.84, 32.38], [2.11, 4.89, 32.31], [-0.24, 5.23, 31.09]], "relaxed_positions_A": [[-2.18, 6.52, 6.63], [-0.0, 13.03, 6.61], [-0.0, 13.04, 9.5], [-2.18, 6.51, 9.51], [-2.17, 6.52, 12.71], [-4.35, 4.35, 12.71], [-4.35, 4.35, 15.79], [-2.17, 6.52, 15.79], [-2.17, 6.52, 18.86], [-4.35, 4.35, 18.86], [-4.35, 4.35, 21.93], [-2.17, 6.52, 21.93], [-2.09, 6.58, 25.13], [-4.31, 4.35, 25.01], [-4.32, 4.39, 27.93], [-2.11, 6.64, 28.1], [-2.18, 10.86, 6.63], [-4.35, 8.68, 6.61], [-4.35, 8.69, 9.5], [-2.18, 10.86, 9.51], [-2.17, 10.86, 12.71], [-4.35, 8.69, 12.71], [-4.35, 8.69, 15.79], [-2.17, 10.86, 15.79], [-2.17, 10.86, 18.86], [-4.35, 8.69, 18.86], [-4.35, 8.69, 21.93], [-2.17, 10.86, 21.93], [-2.1, 10.83, 25.05], [-4.34, 8.71, 25.11], [-4.27, 8.63, 28.02], [-2.05, 10.89, 27.98], [-2.18, 15.21, 6.63], [-4.35, 13.03, 6.61], [-4.35, 13.04, 9.5], [-2.18, 15.2, 9.51], [-6.52, 6.52, 12.71], [-4.35, 13.04, 12.71], [-4.35, 13.04, 15.79], [-6.52, 6.52, 15.79], [-6.52, 6.52, 18.86], [-4.35, 13.04, 18.86], [-4.35, 13.04, 21.93], [-6.52, 6.52, 21.93], [-6.51, 6.5, 25.1], [-4.34, 13.04, 25.19], [-4.25, 12.98, 28.09], [-6.45, 6.47, 28.06], [-6.52, 10.86, 6.63], [-4.35, 17.37, 6.61], [4.34, 8.69, 9.5], [-6.52, 10.86, 9.51], [-6.52, 10.86, 12.71], [0.0, 0.0, 12.71], [0.0, 0.0, 15.79], [-6.52, 10.86, 15.79], [-6.52, 10.86, 18.86], [0.0, 0.0, 18.86], [0.0, 0.0, 21.93], [-6.52, 10.86, 21.93], [-6.5, 10.88, 25.1], [-4.33, 17.36, 25.11], [0.01, 0.05, 28.02], [-6.55, 10.91, 28.05], [2.17, 6.52, 6.63], [-0.0, 4.34, 6.61], [-0.0, 4.34, 9.5], [2.17, 6.51, 9.51], [2.17, 6.52, 12.71], [0.0, 4.35, 12.71], [0.0, 4.35, 15.79], [2.17, 6.52, 15.79], [2.17, 6.52, 18.86], [0.0, 4.35, 18.86], [0.0, 4.35, 21.93], [2.17, 6.52, 21.93], [2.11, 6.56, 25.07], [-0.02, 4.34, 25.01], [0.03, 4.28, 27.94], [2.03, 6.53, 28.0], [2.17, 10.86, 6.63], [-0.0, 8.68, 6.61], [-0.0, 8.69, 9.5], [2.17, 10.86, 9.51], [-2.17, 2.17, 12.71], [0.0, 8.69, 12.71], [0.0, 8.69, 15.79], [-2.17, 2.17, 15.79], [-2.17, 2.17, 18.86], [0.0, 8.69, 18.86], [0.0, 8.69, 21.93], [-2.17, 2.17, 21.93], [2.11, 10.79, 25.13], [-0.0, 8.7, 24.99], [0.13, 8.58, 29.03], [2.14, 10.71, 28.1], [0.16, 8.74, 43.71], [-0.96, 6.63, 42.44], [-2.2, 9.11, 42.44], [-4.62, 9.61, 41.46], [-1.58, 7.87, 40.22], [-2.66, 5.7, 39.11], [-3.97, 8.31, 39.11], [-2.88, 10.48, 37.91], [0.16, 8.74, 36.79], [-0.93, 6.57, 35.62], [-2.23, 9.17, 35.62], [-4.62, 9.61, 34.5], [-1.58, 7.87, 33.27], [0.81, 7.46, 32.17], [-0.5, 10.04, 32.21], [-2.91, 10.49, 31.06], [-2.45, 13.95, 43.71], [-3.57, 11.84, 42.44], [-4.81, 14.33, 42.44], [1.46, 6.13, 41.46], [-4.19, 13.09, 40.22], [-5.27, 10.91, 39.11], [2.11, 4.83, 39.11], [3.2, 7.0, 37.91], [-2.45, 13.96, 36.79], [-3.52, 11.78, 35.62], [-4.86, 14.4, 35.61], [1.45, 6.17, 34.46], [-4.19, 13.09, 33.3], [-1.78, 12.6, 32.31], [-3.09, 15.3, 32.33], [3.23, 6.99, 31.05], [-0.71, 1.79, 43.71], [2.52, 8.36, 42.44], [1.27, 10.85, 42.44], [-1.15, 11.34, 41.46], [1.9, 9.61, 40.22], [0.81, 7.44, 39.11], [-0.49, 10.05, 39.11], [0.59, 12.22, 37.91], [-0.71, 1.79, 36.79], [2.55, 8.32, 35.62], [1.26, 10.91, 35.62], [-1.13, 11.32, 34.47], [1.9, 9.61, 33.26], [-0.04, 0.43, 32.31], [-1.38, 3.13, 32.31], [0.57, 12.21, 31.07], [-3.32, 7.0, 43.71], [-4.44, 4.89, 42.44], [-5.68, 7.37, 42.44], [-3.75, 16.56, 41.46], [-5.05, 6.13, 40.22], [-1.79, 12.65, 39.11], [-3.1, 15.26, 39.11], [-6.36, 8.74, 37.91], [-3.32, 7.0, 36.79], [-4.4, 4.81, 35.62], [-5.7, 7.44, 35.6], [-3.75, 16.56, 34.5], [-5.04, 6.11, 33.28], [-2.64, 5.66, 32.31], [-3.99, 8.35, 32.31], [-6.36, 8.74, 31.08], [-5.93, 12.21, 43.71], [-7.04, 10.1, 42.44], [0.4, 3.9, 42.44], [-2.02, 4.39, 41.46], [1.03, 2.66, 40.22], [-0.06, 0.49, 39.11], [-1.36, 3.09, 39.11], [-0.28, 5.26, 37.91], [-5.92, 12.22, 36.79], [-7.02, 10.04, 35.61], [0.38, 3.98, 35.62], [-2.01, 4.4, 34.5], [1.01, 2.68, 33.28], [-5.28, 10.87, 32.33], [2.1, 4.88, 32.3], [-0.25, 5.26, 31.07]], "largest_force_eV_per_A": 0.022}, "notes_on_the_results": {"warnings": ["Spin–orbit coupling may close or invert PbSe's gap, so its edges may be out by a few tenths of an eV.", "The Fermi level has reached r²SCAN's own valence band, whose carriers hold it back, so the barriers are less sure. The edges are read just behind the relaxed atoms.", "A negative barrier's size isn't reliable, since the edges were corrected after the charge had settled, and the k-mesh misses the band's extremum. It means that there is little or no barrier, and that the other is about the gap.", "The comparison with measurements had no search of the whole zone, and took every spin–orbit shift from r²SCAN, so it doesn't test how the edges of PbSe are found here."]}, "run_times": ["structure search with the learned potential PET-MAD and D3 (176 atoms): 235 s on 16 vCPUs (AMD EPYC).", "r²SCAN+rVV10 potentials and edges of a bulk crystal in our DFT code (2 atoms): 4 s on 16 vCPUs (AMD EPYC).", "HSE06 band edges of a bulk crystal in our DFT code (2 atoms): 6 s on 16 vCPUs (AMD EPYC).", "r²SCAN+rVV10 relaxation of a slab in our DFT code, 3 runs (80 to 176 atoms): 88 to 1,002 s each on 16 vCPUs (AMD EPYC, Intel Xeon).", "r²SCAN+rVV10 single point of a slab in our DFT code (176 atoms): 411 s on 60 vCPUs (Intel Xeon).", "r²SCAN+rVV10 single point of a slab in our DFT code, 2 runs (80 to 96 atoms): 259 to 300 s each on 16 vCPUs (Intel Xeon).", "HSE06 band edges of PbSe, at listed points and over the zone, in our DFT code (2 atoms): 9 s on 16 vCPUs (Intel Xeon).", "HSE06 band edges of PbSe over the zone, without and with spin–orbit coupling, each started from r²SCAN, in our DFT code (2 atoms): 41 s on 16 vCPUs (Intel Xeon)."]}